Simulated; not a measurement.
{"series": "Thermal ALD from Cu(hfac)(vtms) and AlCl3 and then H2", "what_changes": "the film or its face", "about": "These values are gathered from the members' own records, and the series may have further members that aren't given here. A pair of members is compared in the methods that have both. The methods disagree on it if two put it in opposite orders, each by more than any stated margin, and it's otherwise too close to tell if one is within that margin. Signs are counted likewise. A percentage is null where the mean size is within the margin. Agreement between methods doesn't show that they're right.", "quantities": [{"quantity": "the lowest temperature at which one dose of the precursor by itself leaves a C atom a nm² in broken ligands, in K", "methods_and_checks": ["Our own mean-field simulations of thermal ALD on one face of the film, every 25 °C from 50 to 650 °C, with rate constants from plane-wave DFT: rev-vdW-DF2's structures and vibrations, and each functional's single points. Doses are 10 Pa of the precursor for 2 s and 100 Pa of each co-reactant for 10 s. optB88-vdW is close kin to rev-vdW-DF2, and RPBE has no dispersion, which can give a molecule a false barrier to landing. The model has only the film's own surface and buries free carbon only where a quantity says so, so it can miss the decomposition that ends a real window. It assumes that by-products never return, so that an uphill cycle can run, that a dose of Si or B limits itself, and that just one layer of a compound film can react in a cycle, and mixes freely. It also assumes that H and a co-reactant's own species don't crowd the precursor's, though in DFT's layers they do. Many windows rest on that, so a note gives rev-vdW-DF2's value with shared crowding where it differs. Each cycle has its own list of steps, whose choice can change a carbon-bearing precursor's growth hundreds of times, and decide whether there is any. A full layer can jam, since a step's products need their whole size in it, which can give a false lack of growth. Growth can be very sensitive to those sizes: making one residue 7% smaller cut one cycle's a hundredfold, and giving fragments that differ only in H their own sizes, in place of one, moved some onsets by over 200 K, in several functionals alike. Growth counts as the film's where it's near its composition, the precursor doesn't go on depositing with its residues, and no one foreign solid stays favoured, with over one atom a nm² of its foreign elements on the face, through all the doses (in unlimited growth, the precursor's) of the last cycle, or of most of the last ones where they swing. One usually is after some dose, so a real film may be impure. Growth doesn't count as self-limited where a longer dose of the precursor, or of a co-reactant with Al or Zn, was found to raise the deposit steeply, to several layers. All four functionals put every checked deposition from a halide, a carbonyl or RuO4 too far uphill, by about half of its enthalpy's mean size, so a lack of growth, or etching, may be false even where they agree. This model missed our pass mark against published processes (70% of each outcome right, and temperatures within 50 K, better than guessing their median and 75% in order). So did an earlier version, whose cases guided its changes. It ran at its own doses, on flat faces, and is fitted to no case, but wasn't built blind to any. Growth counted, self-limited or not, at any temperature that the paper tried, unless one foreign solid stayed favoured. The figures are rev-vdW-DF2's. Its new cases are too few for a pass. Of 6 processes that grew the metal, it grew it in 3, but all of those are just old cases with one more dose. In 6 that grew an oxide or a nitride, it grew no metal, but nothing else either. For 7 precursors, its temperatures of decomposition were a mean 219 K from the published ones (42% of the absolute temperature; +162 K with its sign), or 120 K (23%; +40 K) if their carbon can become graphite, against 85 K for guessing their median. Many of the published ones are only upper bounds, and one is disputed. On the old cases, which are no test of the changes, it grew the metal in 19 of the 24 that did (RPBE in 4, and rev-vdW-DF2 in 2 if every adsorbate crowds every other), and wrongly in 3 of the 11 that didn't. It was off by 78 K (16%; +58 K) in 18 lowest reported temperatures of growth, against 47 K for guessing, and by 267 K (50%; +255 K) in 8 of decomposition, or 126 K (24%; +37 K) with graphite, against 86 K. Temperatures outside 50 to 650 °C count as those ends, and without graphite 9 of the 15 precursors didn't decompose below 650 °C. Most of the processes that grew the metal burn the ligands of Ru, Rh or Ir, and none confirms the model's growth from a chloride, or of a silicide or an aluminide. The model also missed our pass mark on published processes for Co, Cu, Ni, Pt, W and four nitrides, with no silicide or aluminide among them. They were listed beforehand, but the model was then changed after runs on closely related cycles, and a few weren't calculated. In rev-vdW-DF2 it grew the metal in 13 of 15 that did (7 if every adsorbate crowds every other, and 4 in RPBE), though two of those were only a Cu precursor's own decomposition. The count stayed at 13 until more of nitrogen's steps were added, which made it 14, but that came after these results had been seen, so the gain is no test. It grew the metal in just 2 of 12 more that had been set aside as poorer tests. It grew a conducting nitride in 2 of 10 that did, and only from 450 °C. Of 28 that gave an oxide, another nitride or nothing, it wrongly grew the conductor in 11 (4 with that crowding), and nothing in 14. With O₂ or O₃ as the only co-reactant, all 12 processes of Co, Cu, Ni and W really gave oxides, but it gave the metal in 7. It was off by a mean 122 K (23% of the absolute temperature; +89 K with its sign) in 11 lowest reported temperatures of growth, most of all on the nitrides, against 79 K for guessing their median. In 11 temperatures of decomposition, many only bounds and none on Cu or Ni, it was off by 264 K (51%; +264 K), or 135 K (26%; +84 K) with graphite, against 66 K. Those figures count as 650 °C the 2 that didn't grow below that, and the 7 that didn't decompose (1 with graphite)."], "members": [{"member": "η₂-CuAl(001)", "note": "Perhaps lower in rev-vdW-DF2, r²SCAN+rVV10, optB88-vdW and RPBE. As the precursor lands, a ligand already lets go of much of its hold on the metal, so its binding includes that, and its first barriers aren't those of the whole molecule. Whether a search finds such a form is partly chance, and can make similar precursors' binding differ by over 2 eV. The precursor's carbon has no sink in the model's main runs, so any that stays shuts the face, and limits the growth by assumption. A lack of deposition by the precursor alone, or a window's upper end, is therefore no sign that it's stable. In the other limit, if its carbon can also become graphite with no barrier, which may be too easy, the precursor alone still stops up to 650 °C in rev-vdW-DF2. Other residues, or fragments that don't reach bare C, can still shut the face, so that is no sign of stability either. Near or below the simulated amounts of F* and O*, DFT's layers rebuild the face or react, so their saturation is unsure, and a real face may go on reacting.", "rev-vdW-DF2": 323.0, "r²SCAN+rVV10": 323.0, "optB88-vdW": 323.0, "RPBE": 323.0}, {"member": "θ-CuAl₂(001)", "note": "Perhaps lower in rev-vdW-DF2, r²SCAN+rVV10, optB88-vdW and RPBE. The precursor's carbon has no sink in the model's main runs, so any that stays shuts the face, and limits the growth by assumption. A lack of deposition by the precursor alone, or a window's upper end, is therefore no sign that it's stable. In the other limit, if its carbon can also become graphite with no barrier, which may be too easy, the precursor alone still stops up to 650 °C in rev-vdW-DF2. Other residues, or fragments that don't reach bare C, can still shut the face, so that is no sign of stability either. Near or below the simulated amounts of Cu* and F*, DFT's layers rebuild the face or react, so their saturation is unsure, and a real face may go on reacting.", "rev-vdW-DF2": 323.0, "r²SCAN+rVV10": 323.0, "optB88-vdW": 323.0, "RPBE": 323.0}, {"member": "θ-CuAl₂(101)", "note": "Perhaps lower in rev-vdW-DF2, r²SCAN+rVV10, optB88-vdW and RPBE. As the precursor lands, a ligand already lets go of much of its hold on the metal, so its binding includes that, and its first barriers aren't those of the whole molecule. Whether a search finds such a form is partly chance, and can make similar precursors' binding differ by over 2 eV. The precursor's carbon has no sink in the model's main runs, so any that stays shuts the face, and limits the growth by assumption. A lack of deposition by the precursor alone, or a window's upper end, is therefore no sign that it's stable. In the other limit, if its carbon can also become graphite with no barrier, which may be too easy, the precursor alone still stops up to 650 °C in rev-vdW-DF2. Other residues, or fragments that don't reach bare C, can still shut the face, so that is no sign of stability either. Near or below the simulated amounts of Cu*, F* and O*, DFT's layers rebuild the face or react, so their saturation is unsure, and a real face may go on reacting.", "rev-vdW-DF2": 323.0, "r²SCAN+rVV10": 323.0, "optB88-vdW": 323.0, "RPBE": 323.0}], "agreement": {"margin": 25.0, "all methods but RPBE": {"on_each_member's_sign": {"agree": 3, "disagree": 0}, "on_each_pair's_order": {"agree": 0, "disagree": 0, "too_close_to_tell": 3}}, "all methods": {"on_each_member's_sign": {"agree": 3, "disagree": 0}, "on_each_pair's_order": {"agree": 0, "disagree": 0, "too_close_to_tell": 3}}, "r²SCAN+rVV10 against rev-vdW-DF2": {"on_each_member's_sign": {"agree": 3, "disagree": 0}, "on_each_pair's_order": {"agree": 0, "disagree": 0, "too_close_to_tell": 3}, "mean_difference": 0.0, "mean_absolute_difference_as_percent_of_the_mean_size": 0.0, "mean_absolute_difference_in_changes_between_members_as_percent_of_their_mean_size": null}, "optB88-vdW against rev-vdW-DF2": {"on_each_member's_sign": {"agree": 3, "disagree": 0}, "on_each_pair's_order": {"agree": 0, "disagree": 0, "too_close_to_tell": 3}, "mean_difference": 0.0, "mean_absolute_difference_as_percent_of_the_mean_size": 0.0, "mean_absolute_difference_in_changes_between_members_as_percent_of_their_mean_size": null}, "RPBE against rev-vdW-DF2": {"on_each_member's_sign": {"agree": 3, "disagree": 0}, "on_each_pair's_order": {"agree": 0, "disagree": 0, "too_close_to_tell": 3}, "mean_difference": 0.0, "mean_absolute_difference_as_percent_of_the_mean_size": 0.0, "mean_absolute_difference_in_changes_between_members_as_percent_of_their_mean_size": null}}}, {"quantity": "the width of the film's window of self-limited growth up to 400 °C, in K (25 for each temperature in it)", "methods_and_checks": ["Our own mean-field simulations of thermal ALD on one face of the film, every 25 °C from 50 to 650 °C, with rate constants from plane-wave DFT: rev-vdW-DF2's structures and vibrations, and each functional's single points. Doses are 10 Pa of the precursor for 2 s and 100 Pa of each co-reactant for 10 s. optB88-vdW is close kin to rev-vdW-DF2, and RPBE has no dispersion, which can give a molecule a false barrier to landing. The model has only the film's own surface and buries free carbon only where a quantity says so, so it can miss the decomposition that ends a real window. It assumes that by-products never return, so that an uphill cycle can run, that a dose of Si or B limits itself, and that just one layer of a compound film can react in a cycle, and mixes freely. It also assumes that H and a co-reactant's own species don't crowd the precursor's, though in DFT's layers they do. Many windows rest on that, so a note gives rev-vdW-DF2's value with shared crowding where it differs. Each cycle has its own list of steps, whose choice can change a carbon-bearing precursor's growth hundreds of times, and decide whether there is any. A full layer can jam, since a step's products need their whole size in it, which can give a false lack of growth. Growth can be very sensitive to those sizes: making one residue 7% smaller cut one cycle's a hundredfold, and giving fragments that differ only in H their own sizes, in place of one, moved some onsets by over 200 K, in several functionals alike. Growth counts as the film's where it's near its composition, the precursor doesn't go on depositing with its residues, and no one foreign solid stays favoured, with over one atom a nm² of its foreign elements on the face, through all the doses (in unlimited growth, the precursor's) of the last cycle, or of most of the last ones where they swing. One usually is after some dose, so a real film may be impure. Growth doesn't count as self-limited where a longer dose of the precursor, or of a co-reactant with Al or Zn, was found to raise the deposit steeply, to several layers. All four functionals put every checked deposition from a halide, a carbonyl or RuO4 too far uphill, by about half of its enthalpy's mean size, so a lack of growth, or etching, may be false even where they agree. This model missed our pass mark against published processes (70% of each outcome right, and temperatures within 50 K, better than guessing their median and 75% in order). So did an earlier version, whose cases guided its changes. It ran at its own doses, on flat faces, and is fitted to no case, but wasn't built blind to any. Growth counted, self-limited or not, at any temperature that the paper tried, unless one foreign solid stayed favoured. The figures are rev-vdW-DF2's. Its new cases are too few for a pass. Of 6 processes that grew the metal, it grew it in 3, but all of those are just old cases with one more dose. In 6 that grew an oxide or a nitride, it grew no metal, but nothing else either. For 7 precursors, its temperatures of decomposition were a mean 219 K from the published ones (42% of the absolute temperature; +162 K with its sign), or 120 K (23%; +40 K) if their carbon can become graphite, against 85 K for guessing their median. Many of the published ones are only upper bounds, and one is disputed. On the old cases, which are no test of the changes, it grew the metal in 19 of the 24 that did (RPBE in 4, and rev-vdW-DF2 in 2 if every adsorbate crowds every other), and wrongly in 3 of the 11 that didn't. It was off by 78 K (16%; +58 K) in 18 lowest reported temperatures of growth, against 47 K for guessing, and by 267 K (50%; +255 K) in 8 of decomposition, or 126 K (24%; +37 K) with graphite, against 86 K. Temperatures outside 50 to 650 °C count as those ends, and without graphite 9 of the 15 precursors didn't decompose below 650 °C. Most of the processes that grew the metal burn the ligands of Ru, Rh or Ir, and none confirms the model's growth from a chloride, or of a silicide or an aluminide. The model also missed our pass mark on published processes for Co, Cu, Ni, Pt, W and four nitrides, with no silicide or aluminide among them. They were listed beforehand, but the model was then changed after runs on closely related cycles, and a few weren't calculated. In rev-vdW-DF2 it grew the metal in 13 of 15 that did (7 if every adsorbate crowds every other, and 4 in RPBE), though two of those were only a Cu precursor's own decomposition. The count stayed at 13 until more of nitrogen's steps were added, which made it 14, but that came after these results had been seen, so the gain is no test. It grew the metal in just 2 of 12 more that had been set aside as poorer tests. It grew a conducting nitride in 2 of 10 that did, and only from 450 °C. Of 28 that gave an oxide, another nitride or nothing, it wrongly grew the conductor in 11 (4 with that crowding), and nothing in 14. With O₂ or O₃ as the only co-reactant, all 12 processes of Co, Cu, Ni and W really gave oxides, but it gave the metal in 7. It was off by a mean 122 K (23% of the absolute temperature; +89 K with its sign) in 11 lowest reported temperatures of growth, most of all on the nitrides, against 79 K for guessing their median. In 11 temperatures of decomposition, many only bounds and none on Cu or Ni, it was off by 264 K (51%; +264 K), or 135 K (26%; +84 K) with graphite, against 66 K. Those figures count as 650 °C the 2 that didn't grow below that, and the 7 that didn't decompose (1 with graphite)."], "members": [{"member": "η₂-CuAl(001)", "note": "As the precursor lands, a ligand already lets go of much of its hold on the metal, so its binding includes that, and its first barriers aren't those of the whole molecule. Whether a search finds such a form is partly chance, and can make similar precursors' binding differ by over 2 eV. The precursor's carbon has no sink in the model's main runs, so any that stays shuts the face, and limits the growth by assumption. A lack of deposition by the precursor alone, or a window's upper end, is therefore no sign that it's stable. In the other limit, if its carbon can also become graphite with no barrier, which may be too easy, the precursor alone still stops up to 650 °C in rev-vdW-DF2. Other residues, or fragments that don't reach bare C, can still shut the face, so that is no sign of stability either. Near or below the simulated amounts of F* and O*, DFT's layers rebuild the face or react, so their saturation is unsure, and a real face may go on reacting.", "rev-vdW-DF2": 0.0, "r²SCAN+rVV10": 0.0, "optB88-vdW": 0.0, "RPBE": 0.0}, {"member": "θ-CuAl₂(001)", "note": "The precursor's carbon has no sink in the model's main runs, so any that stays shuts the face, and limits the growth by assumption. A lack of deposition by the precursor alone, or a window's upper end, is therefore no sign that it's stable. In the other limit, if its carbon can also become graphite with no barrier, which may be too easy, the precursor alone still stops up to 650 °C in rev-vdW-DF2. Other residues, or fragments that don't reach bare C, can still shut the face, so that is no sign of stability either. Near or below the simulated amounts of Cu* and F*, DFT's layers rebuild the face or react, so their saturation is unsure, and a real face may go on reacting.", "rev-vdW-DF2": 0.0, "r²SCAN+rVV10": 0.0, "optB88-vdW": 0.0, "RPBE": 0.0}, {"member": "θ-CuAl₂(101)", "note": "As the precursor lands, a ligand already lets go of much of its hold on the metal, so its binding includes that, and its first barriers aren't those of the whole molecule. Whether a search finds such a form is partly chance, and can make similar precursors' binding differ by over 2 eV. The precursor's carbon has no sink in the model's main runs, so any that stays shuts the face, and limits the growth by assumption. A lack of deposition by the precursor alone, or a window's upper end, is therefore no sign that it's stable. In the other limit, if its carbon can also become graphite with no barrier, which may be too easy, the precursor alone still stops up to 650 °C in rev-vdW-DF2. Other residues, or fragments that don't reach bare C, can still shut the face, so that is no sign of stability either. Near or below the simulated amounts of Cu*, F* and O*, DFT's layers rebuild the face or react, so their saturation is unsure, and a real face may go on reacting.", "rev-vdW-DF2": 0.0, "r²SCAN+rVV10": 0.0, "optB88-vdW": 0.0, "RPBE": 0.0}], "agreement": {"margin": 25.0, "all methods but RPBE": {"on_each_member's_sign": {"agree": 0, "disagree": 0, "too_close_to_tell": 3}, "on_each_pair's_order": {"agree": 0, "disagree": 0, "too_close_to_tell": 3}}, "all methods": {"on_each_member's_sign": {"agree": 0, "disagree": 0, "too_close_to_tell": 3}, "on_each_pair's_order": {"agree": 0, "disagree": 0, "too_close_to_tell": 3}}, "r²SCAN+rVV10 against rev-vdW-DF2": {"on_each_member's_sign": {"agree": 0, "disagree": 0, "too_close_to_tell": 3}, "on_each_pair's_order": {"agree": 0, "disagree": 0, "too_close_to_tell": 3}, "mean_difference": 0.0, "mean_absolute_difference_as_percent_of_the_mean_size": null, "mean_absolute_difference_in_changes_between_members_as_percent_of_their_mean_size": null}, "optB88-vdW against rev-vdW-DF2": {"on_each_member's_sign": {"agree": 0, "disagree": 0, "too_close_to_tell": 3}, "on_each_pair's_order": {"agree": 0, "disagree": 0, "too_close_to_tell": 3}, "mean_difference": 0.0, "mean_absolute_difference_as_percent_of_the_mean_size": null, "mean_absolute_difference_in_changes_between_members_as_percent_of_their_mean_size": null}, "RPBE against rev-vdW-DF2": {"on_each_member's_sign": {"agree": 0, "disagree": 0, "too_close_to_tell": 3}, "on_each_pair's_order": {"agree": 0, "disagree": 0, "too_close_to_tell": 3}, "mean_difference": 0.0, "mean_absolute_difference_as_percent_of_the_mean_size": null, "mean_absolute_difference_in_changes_between_members_as_percent_of_their_mean_size": null}}}]}